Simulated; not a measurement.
{"formula": "Ti2CuAs3", "space_group": "P-4m2", "property": "plasma frequency and Fermi velocity", "method": {"name": "r²SCAN", "program": "The DFT code and BoltzTraP2 26.3.1", "known_error": "In our tests on 28 metals, its plasma frequencies missed the measured ones by 13% in the median and were mostly too high, most of all in the magnets Fe and FeSn, at 1.7 and 2.6 times the measured."}, "notes": ["BoltzTraP2 interpolated the bands from 196 irreducible k-points. The sums over the Fermi surface are at 300 K, without spin–orbit coupling. The plasma frequency is Drude's, unscreened. All electrons are taken to have one mean free path λ, which isn't calculated. Correlations that make electrons heavier are left out."], "values": {"plasma_frequency_eV": 4.07, "rms_fermi_velocity_1e5_m_per_s": 4.51, "resistivity_times_mean_free_path_1e-16_ohm_m2": 15.4, "lowest_plasma_frequency_eV": 2.47, "highest_plasma_frequency_eV": 4.67, "resistivity_times_mean_free_path_along_best_axis_1e-16_ohm_m2": 12.9, "resistivity_times_mean_free_path_along_worst_axis_1e-16_ohm_m2": 25.2}, "structure": {"cell": {"a": 3.534, "c": 7.728}, "sites": [["Ti", "2g", 0, 0.5, 0.2734], ["Cu", "1a", 0, 0, 0], ["As", "1b", 0.5, 0.5, 0], ["As", "2g", 0, 0.5, 0.6288]], "relaxed_in": "r²SCAN", "starting_structure": "a guess, made by putting other elements into a known structure and scaling its cell"}, "ground_state": {"method": "r²SCAN", "program": "dft", "energy_above_hull_meV_per_atom": 100, "magnetic_order": "none"}, "notes_on_the_results": {"notes": ["The plasma frequency is 4.67 eV in the ab plane and 2.47 along c, with a root mean square of 4.07. On their own k-mesh, these sums have 0.50 states per eV and atom at the Fermi level.", "The resistivity times λ is 12.9 × 10⁻¹⁶ Ω m² in the ab plane and 25.2 along c, with a harmonic mean of 15.4."]}, "run_times": {"this_property": ["r²SCAN single point with band energies, 3 runs (6 atoms, 486 k-points): from 16 s (bands at 84 k-points) to 37 s (bands at 320 k-points) on 4 vCPUs (AMD EPYC), summing to 77 s.", "BoltzTraP2, band interpolation and Boltzmann transport, 2 runs (6 atoms, 4 bands): 4 s (84 irreducible k-points) and 5 s (196 irreducible k-points) on 4 vCPUs (AMD EPYC).", "Together these used 5.7 vCPU-minutes."]}}